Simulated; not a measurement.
{"formula": "LaMgCuP2", "space_group": "P3m1", "property": "Raman spectrum", "method": {"name": "harmonic modes at Γ, from force constants, Born charges and Raman tensors by perturbation theory in r²SCAN, with Placzek's formula for a powder's areas at 532 nm and 300 K, off resonance", "program": "The DFT code, with our own scripts for the modes, their symmetries and their areas", "known_error": "In our tests on 40 insulators, half of 110 measured Raman lines were met within 1.4%, and nine in ten within 7%; the line of largest area was the one that is measured strongest in 8 of 10 crystals (whose spectra we took from memory), and no efficiency was set against a measured one."}, "notes": ["Strongest means of largest area. Widths aren't calculated, and a narrow line may stand taller.", "Only a few kinds of bond are examined in naming a mode's motion, so it may also stretch others.", "Copper's filled 3d levels lie too high in r²SCAN, which often makes the gap far too narrow, so the electrons' response may be several times too large.", "Stability away from Γ wasn't calculated."], "caution": "Some of these results are doubtful; see the notes after them.", "values": {"lines_allowed_by_symmetry": 8, "strongest_line_cm-1": 127, "strongest_line_percent_of_area": 37, "strongest_line_efficiency_1e-9_per_cm_per_sr": 7500, "total_efficiency_1e-9_per_cm_per_sr": 20000, "lines": [{"frequency_cm-1": 96, "symmetry": "E", "area_percent_of_strongest": 29, "kinetic_energy_and_motion": "Cu 72%, La 26%"}, {"frequency_cm-1": 106, "symmetry": "A1", "area_percent_of_strongest": 14, "kinetic_energy_and_motion": "Cu 76%; stretches Cu–P"}, {"frequency_cm-1": 127, "symmetry": "E", "area_percent_of_strongest": 100, "kinetic_energy_and_motion": "Mg 41%, P 41%, La 17%"}, {"frequency_cm-1": 199, "symmetry": "A1", "area_percent_of_strongest": 54, "kinetic_energy_and_motion": "P 54%, La 40%"}, {"frequency_cm-1": 226, "symmetry": "E", "area_percent_of_strongest": 19, "kinetic_energy_and_motion": "P 87%; stretches Cu–P"}, {"frequency_cm-1": 274, "symmetry": "A1", "area_percent_of_strongest": 43, "kinetic_energy_and_motion": "P 63%, Mg 34%"}, {"frequency_cm-1": 329, "symmetry": "E", "area_percent_of_strongest": 10, "kinetic_energy_and_motion": "P 50%, Mg 50%; stretches Mg–P"}, {"frequency_cm-1": 375, "symmetry": "A1", "area_percent_of_strongest": 3, "kinetic_energy_and_motion": "P 51%, Mg 49%; stretches Mg–P"}], "optical_modes_by_where_symmetry_allows_them": {"Raman and infrared": "4A1 + 4E"}, "mean_electronic_permittivity": 12.03}, "structure": {"cell": {"a": 4.147, "c": 6.924}, "sites": [["La", "1a", 0, 0, 0], ["Mg", "1b", "1/3", "2/3", 0.4027], ["Cu", "1c", "2/3", "1/3", 0.6588], ["P", "1b", "1/3", "2/3", 0.7597], ["P", "1c", "2/3", "1/3", 0.2787]], "relaxed_in": "r²SCAN", "starting_structure": "a guess, made by putting other elements into another crystal's structure, and relaxing or resizing it with learned potentials"}, "ground_state": {"method": "r²SCAN", "program": "dft", "energy_above_hull_meV_per_atom": 0, "magnetic_order": "none"}, "notes_on_the_results": {"notes": ["For the three strongest lines, the sites with at least 15% of the kinetic energy are: Mg (41%), P2 (39%) and La (17%) in the E line at 127 cm⁻¹; P2 (43%) and La (40%) in the A1 line at 199 cm⁻¹; P2 (37%), Mg (34%) and P1 (26%) in the A1 line at 274 cm⁻¹. An element's sites are numbered in the structure's order.", "With a least direct gap of only 1.43 eV in r²SCAN, the Raman strengths are rough, and in our test a gap of 1.2 eV gave ZnO the wrong strongest line. They grow fast as a gap narrows, so any error in the gap shows in them, and a laser of 2.33 eV that is near the real gap, or above it, gives other strengths, by resonance.", "Polar modes are given at their transverse frequencies, with only the Raman area that is scattered within about 15 cm⁻¹ of those. Their longitudinal and oblique waves scatter at other frequencies, up to 403 cm⁻¹, and are left out of the lines, the total and the shares.", "The remaining notes are on the crystal's structure and ground state.", "At its size, the gap in r²SCAN is typically 20 to 40% too narrow, by our tests, and can be under half the real one."]}, "run_times": {"this_property": ["r²SCAN DFPT Γ-point phonons, permittivity and Born charges with their ground state (5 atoms, 288 k-points, further k-points of its own for the field's response): 18 s on 16 vCPUs (AMD EPYC).", "r²SCAN DFPT Raman tensors and χ⁽²⁾ with their ground state (5 atoms, 144 k-points, 1,352-point k-mesh for the density and further k-points of its own for the field's response): 3.2 min on 16 vCPUs (Intel Xeon).", "Together these used 56 vCPU-minutes."]}}